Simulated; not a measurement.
{"formula": "BaCaMgSb2", "space_group": "Cmc2_1", "property": "Bader charges", "method": {"name": "r²SCAN+rVV10, with Bader's analysis of the density", "program": "our DFT code", "known_error": "In our tests on over 100 crystals, our DFT code's and VASP's mean charges of an element differed by 0.01 e in the median, and by about 0.3 e at most, in perchlorates, where our DFT code's match a calculation with all the electrons."}, "notes": ["A Bader charge is not an oxidation state: in a salt it's usually smaller, and in an alloy it also counts how the atoms share the space.", "Our own script averages the atoms' charges, and gives any maximum of the density on a bond between two like atoms of a non-metal or metalloid to those atoms.", "The values leave out spin–orbit coupling.", "The remaining notes are on the crystal's structure and ground state.", "Without spin–orbit coupling, a narrow gap in r²SCAN+rVV10 of a compound of Sb, Te, Hg or Tl can be too wide as well as too narrow."], "values": {"mean_charges_e": {"Ba": 1.33, "Ca": 1.39, "Mg": 1.51, "Sb": -2.12}, "mean_basin_volumes_Å3": {"Ba": 30.9, "Ca": 15.3, "Mg": 8.0, "Sb": 55.6}}, "structure": {"cell": {"a": 4.768, "b": 18.712, "c": 7.408}, "sites": [["Ba", "4a", 0, 0.1978, 0], ["Ca", "4a", 0, 0.0208, 0.2875], ["Mg", "4a", 0, 0.4068, 0.117], ["Sb", "4a", 0, 0.1643, 0.5167], ["Sb", "4a", 0, 0.4425, 0.5036]], "relaxed_in": "r²SCAN+rVV10", "starting_structure": "a guess, made by putting other elements into another crystal's structure, and relaxing or resizing it with learned potentials"}, "ground_state": {"method": "r²SCAN+rVV10", "program": "our DFT code", "energy_above_hull_meV_per_atom": 0, "magnetic_order": "none"}, "run_times": {"this_property": ["Our DFT code, r²SCAN+rVV10 single point with Bader charges (10 atoms, 144 k-points): 41 s on 4 vCPUs (AMD EPYC)."]}}